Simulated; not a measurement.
{"series": "Pairs of an interstitial H with a defect on a site of O in β-Ga2O3, at the charge +3", "what_changes": "the partner", "about": "These values are gathered from the members' own records, and the series may have further members that aren't given here. A pair of members is compared in the methods that have both. The methods disagree on it if two put it in opposite orders, each by more than any stated margin, and it's otherwise too close to tell if one is within that margin. Signs are counted likewise. A percentage is null where the mean size is within the margin. Agreement between methods doesn't show that they're right.", "quantities": [{"quantity": "the relaxation volume with the Fermi level tied to the conduction band's edge, in Å³", "methods_and_checks": ["Plane-wave PAW DFT, from supercells' stresses, with each method on its own lattice. Against measurements, and as a share of their mean size, HSE06 missed the volumes of 12 dopants in Si, Ge, GaAs and diamond by 20% on average, the pressure shifts of 16 levels in Si, Ge, GaAs and InP by 19%, and the traceless dipoles of 6 defects in Si and diamond by 26%, with every clear sign right. Most of those levels' shifts are largely the band's own. No other host was checked, and so no oxide or nitride."], "members": [{"member": "C on a site of O", "HSE06": 30.9, "DD-r²SCAN": 29.5, "r²SCAN": 29.5}, {"member": "N on a site of O", "note": "In the search this pair lay above its separated parts at every Fermi level, so it isn't bound, and would last only while they can't move.", "HSE06": 30.1, "DD-r²SCAN": 28.8, "r²SCAN": 28.8}], "agreement": {"margin": 0.7, "all methods": {"on_each_member's_sign": {"agree": 2, "disagree": 0}, "on_each_pair's_order": {"agree": 0, "disagree": 0, "too_close_to_tell": 1}}, "DD-r²SCAN against HSE06": {"on_each_member's_sign": {"agree": 2, "disagree": 0}, "on_each_pair's_order": {"agree": 0, "disagree": 0, "too_close_to_tell": 1}, "mean_difference": -1.35, "mean_absolute_difference_as_percent_of_the_mean_size": 4.4, "mean_absolute_difference_in_changes_between_members_as_percent_of_their_mean_size": 12.5}, "r²SCAN against HSE06": {"on_each_member's_sign": {"agree": 2, "disagree": 0}, "on_each_pair's_order": {"agree": 0, "disagree": 0, "too_close_to_tell": 1}, "mean_difference": -1.35, "mean_absolute_difference_as_percent_of_the_mean_size": 4.4, "mean_absolute_difference_in_changes_between_members_as_percent_of_their_mean_size": 12.5}}}]}